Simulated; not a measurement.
{"film": "amorphous Ga–Zn oxide (Ga:Zn = 1:5)", "defect": "one added Cl", "series": "Added Cl atoms in amorphous Ga–Zn oxide (Ga:Zn = 1:5), from site to site", "method": "Plane-wave PAW DFT in our DFT code, at the one k-point (¼, ¼, ¼) and at the film's own fixed lattice. r²SCAN found the structures, with the middle of a smooth cutoff at 330 eV in the searches and then at 540 eV. HSE06, DD-PBE0 and HISS are single points at those structures, at 510 eV. DD-PBE0 has 1/ε∞ = 0.288 of exact exchange, by the film's calculated ε∞, and HISS is a double range-separated hybrid. An even number of electrons was relaxed without spin, and then tested for a lower magnetic state in r²SCAN, but not in the hybrids. \"HSE06, relaxed\" is no single point, but has each structure converged again in HSE06. At each charge DFT relaxed starting structures about the site. Where a first round of those gave a form of the wanted sort, with an even number of electrons, a learned potential proposed more. The lowest form of that sort was taken, which needn't be the lowest in the cell. Where hops were searched, it then settled, step by step, into any lower minimum that it reaches with its charge kept, either over less than 0.2 eV or, if that minimum is no hop away, by a way no higher than its lowest hop. The film wasn't annealed about it. Only the ion Cl⁻ was searched, between the film's atoms or in the place of an O that it pushes out. The first starts lay within about 3.5 Å of the chosen O, and were followed wherever they relaxed to. A hop moves the defect by over 1.5 Å, or changes which anions are bonded to each other. It keeps its charge all the way, and in r²SCAN has a barrier back of at least 0.15 eV. Ways on which the charge leaves for a band weren't aimed at, and don't count. A move of under 2.5 Å counts only if the ion both loses a metal and gains one. Changing places with an O was hardly searched. A hop may only cross the void that it's in, and leaving that can take several times as much, so the lowest doesn't show how mobile it is. A hop's barrier is r²SCAN's highest saddle over the start, with no zero-point energy or correction for images. Where it has several, those within 0.1 eV of that one were tested too, and some lower ones, as where its prefactor is large. Its rate adds the waiting time over any of them that lengthens the wait by a quarter or more in some method. An untested one may still be the slowest. A rate is along that one way, and counts no time in any minimum but the start. A hop's end may fall further. A single hop may be undone, so these aren't the activation energies of diffusion. Climbing-image nudged elastic bands (NEBs) ran towards the likeliest neighbouring minima. A saddle was sought at each hump, and any that converged was relaxed down both sides, until saddles, or NEBs with no hump, joined the two ends, or a few rounds had run. The lowest hops found are given, with each sort of end in turn. Rates are from harmonic transition-state theory with quantum modes and no thermal expansion, times Skodje and Truhlar's tunnelling factor for a parabolic barrier. A prefactor is one saddle's rate divided by exp(−barrier/kT), so it includes the zero-point energy, which the barrier leaves out. Every method's rate has r²SCAN's prefactor, in which any other mode within 15 cm⁻¹ of zero counts as 15. The modes are the whole cell's, at the lower cutoff. Structures and charges are r²SCAN's. A way that was still unjoined after a few rounds of NEBs was dropped, unless those put it under every joined hop, in which case more were run. In, Ga and Zn count as bonded to O, F or N within 2.65, 2.35 and 2.5 Å, and to Cl within 0.35 more. Two anions are bonded within 2.1 Å, or 2.3 with Cl. A metal's count of O leaves out an added O₂. Its bond to O is broken or made if it passes that length by 0.15 Å on both sides.", "film's_making": "The film is modelled by 7 cubic, periodic and stoichiometric cells of 150 atoms, with no surface and no hydrogen of their own. A learned potential cooled each from a melt, at 30 K/ps from 1,900 to 700 K, at no pressure. Most compositions were cooled more slowly, but those like this one then tend to crystallise. 1 more of this film's cells was dropped for beginning to crystallise. r²SCAN relaxed the cells to zero pressure, though a cube keeps a shear stress of about 1 GPa, and aged them: it put a vacancy (neutral, and +2) or a proton at each O, or a hydride beside each metal atom, relaxed, undid that and relaxed again, and kept any form that was over 0.04 eV lower with no O–O or metal–metal bond. A wider search can still find lower ones. A sputtered or ALD film isn't made so, and its structure may differ.", "known_errors": "At 14 sites of seven such defects in two compositions, r²SCAN's search was repeated with about twice the starts and paths. Two, of F and Cl in an O's place, found lower starts and hadn't ended. Of the others' 14 lowest barriers, eight stayed within 0.05 eV, and six fell, by 3 to 23%, so a lower hop is often missed. Converged again in cells four times as large, in r²SCAN at the lower cutoff, 13 barriers moved by 0.06 eV (root mean square; 4% of their mean), and one of them by about 20%. Another, which moves 26 atoms, didn't converge there. At the same structures, 94 r²SCAN barriers, none of them O₂'s, differed in VASP by 0.05 eV (root mean square; 4% of their mean), and the oxide ion's by 9%. Against the RPA at the same structures, 131 barriers of F, Cl, N₂ and the oxide ion differed by 8% in r²SCAN, 4% in HSE06, 5% in DD-PBE0 and 14% in HISS (root mean squares, over their mean of 1.3 eV). These defects' prefactors weren't tested, and nor was the harmonic approximation.", "lab_check": "We know of no measured barrier or rate that is surely this defect's, so these values are unchecked.", "cell": {"atoms": "Ga12 Zn60 O78", "side_Å": 12.43, "film's_density_g/cm³": 5.27}, "site": "cell 2, site 108, an O that was chosen at random, apart from its cell's others", "charges": [{"charge": "−1", "start": {"it_is": "a chloride ion", "its_anions": [{"atom": "Cl", "its_metals_(and_how_many_O_each_has)": "Zn at 2.38 Å (3 O), Zn at 2.41 Å (3 O), Zn at 2.67 Å (3 O)", "Bader_charge_e": -0.66}]}, "search": "63 relaxations at neighbouring places, 68 NEBs and 52 saddles, some of which may be the same", "hops": [{"hop": "Cl moves to another place", "its_move_Å": 3.43, "its_metals": {"kept": "Zn", "lost": "Zn2", "gained": "Zn"}, "saddles_on_the_way": 5, "film's_change": {"furthest_move": "Cl by 3.43 Å", "move_over_0.5_Å": "1 Cl, 5 Zn and 6 O", "bonds_broken": "6 Zn–O", "bonds_made": "5 Zn–O"}, "saddle": {"its_unstable_mode_moves_most": "Cl", "its_anions": [{"atom": "Cl", "its_metals_(and_how_many_O_each_has)": "Zn at 2.20 Å (3 O), Zn at 2.76 Å (4 O)", "Bader_charge_e": -0.69}], "atoms_within_3.5_Å_of_the_moving_Cl_xyz": "Cl 0.00 0.00 0.00; Zn -0.66 0.88 -1.90; Zn 0.91 -0.48 2.57; O -0.84 -1.43 2.42; O 0.64 1.43 2.55; Zn 1.83 -2.41 -0.24; O -0.46 -0.76 -2.99; Zn -0.83 2.43 1.88; O 2.32 -1.62 1.48; O -0.04 -3.22 -0.26; Zn -0.30 -2.46 -2.08; Ga -0.69 -2.93 1.45; O 1.93 -1.85 -2.06; O 0.30 2.44 -2.42; O -2.55 1.50 -1.84", "imaginary_wavenumber_cm⁻¹": 54}, "end": {"it_is": "a chloride ion", "its_anions": [{"atom": "Cl", "its_metals_(and_how_many_O_each_has)": "Zn at 2.35 Å (3 O), Zn at 2.78 Å (4 O)", "Bader_charge_e": -0.69}]}, "end_over_the_start_eV": {"r²SCAN": 0.4, "HSE06": 0.49, "DD-PBE0": 0.53, "HISS": 0.69, "HSE06, relaxed": 0.49}, "barrier_eV": {"r²SCAN": 0.56, "HSE06": 0.68, "DD-PBE0": 0.72, "HSE06, relaxed": 0.69}, "barrier's_range_across_methods": {"eV": 0.26, "percent_of_their_mean": 38}, "zero-point_change_eV": -0.05, "other_saddles_that_slow_it": [{"over_r²SCAN's_highest_eV": {"r²SCAN": -0.02, "HSE06": -0.03, "DD-PBE0": -0.01, "HISS": 0.11}, "imaginary_wavenumber_cm⁻¹": 47, "zero-point_change_eV": -0.1, "prefactor_THz": {"100 °C": 210.0, "250 °C": 130.0, "400 °C": 110.0}}, {"over_r²SCAN's_highest_eV": {"r²SCAN": -0.05, "HSE06": -0.05, "DD-PBE0": -0.04, "HISS": 0.02}, "imaginary_wavenumber_cm⁻¹": 43, "zero-point_change_eV": -0.08, "prefactor_THz": {"100 °C": 93.0, "250 °C": 65.0, "400 °C": 56.0}}], "rates": {"100 °C": {"prefactor_THz": 86.0, "log10_of_the_rate_per_second": {"r²SCAN": 6.2, "HSE06": 4.6, "DD-PBE0": 3.9, "HISS": 1.6, "HSE06, relaxed": 4.5}, "range_in_decades": 4.6}, "250 °C": {"prefactor_THz": 71.0, "log10_of_the_rate_per_second": {"r²SCAN": 8.2, "HSE06": 7.1, "DD-PBE0": 6.6, "HISS": 5.0, "HSE06, relaxed": 7.0}, "range_in_decades": 3.2}, "400 °C": {"prefactor_THz": 65.0, "log10_of_the_rate_per_second": {"r²SCAN": 9.3, "HSE06": 8.4, "DD-PBE0": 8.1, "HISS": 6.8, "HSE06, relaxed": 8.4}, "range_in_decades": 2.5}}, "notes": ["Its rates count the other saddles given too, while the barrier and the prefactor beside them are those of r²SCAN's highest alone. A height over it is from single points at both saddles, as the search left them, with spin tested only at a narrow gap. Relaxed HSE06 takes HSE06's."]}, {"hop": "Cl moves to another place", "its_move_Å": 3.62, "its_metals": {"kept": "Zn", "lost": "Zn2", "gained": "Zn2"}, "saddles_on_the_way": 4, "film's_change": {"furthest_move": "Cl by 3.62 Å", "move_over_0.5_Å": "1 Cl, 7 O and 2 Zn", "bonds_broken": "7 Zn–O", "bonds_made": "5 Zn–O"}, "saddle": {"its_unstable_mode_moves_most": "Cl", "its_anions": [{"atom": "Cl", "its_metals_(and_how_many_O_each_has)": "Zn at 2.24 Å (3 O), Zn at 2.27 Å (3 O), Zn at 2.70 Å (3 O)", "Bader_charge_e": -0.65}], "atoms_within_3.5_Å_of_the_moving_Cl_xyz": "Cl 0.00 0.00 0.00; Zn -0.45 -2.19 0.16; Zn -0.45 1.66 1.48; Zn 1.98 0.10 -1.83; O 1.24 2.40 0.85; O 0.62 -0.44 -2.85; O -2.10 2.01 0.58; O 1.41 -2.75 0.16; O 3.17 -0.06 -0.37; O -1.39 -2.22 1.88; O -1.61 -2.50 -1.36; Zn 2.94 1.60 0.54", "imaginary_wavenumber_cm⁻¹": 50}, "end": {"it_is": "a chloride ion", "its_anions": [{"atom": "Cl", "its_metals_(and_how_many_O_each_has)": "Zn at 2.36 Å (3 O), Zn at 2.39 Å (3 O), Zn at 2.63 Å (4 O)", "Bader_charge_e": -0.67}]}, "end_over_the_start_eV": {"r²SCAN": 1.29, "HSE06": 1.38, "DD-PBE0": 1.42, "HISS": 1.5, "HSE06, relaxed": 1.38}, "barrier_eV": {"r²SCAN": 2.02, "HSE06": 2.18, "DD-PBE0": 2.18, "HISS": 2.2, "HSE06, relaxed": 2.18}, "barrier's_range_across_methods": {"eV": 0.18, "percent_of_their_mean": 8}, "zero-point_change_eV": 0.01, "rates": {"100 °C": {"prefactor_THz": 8.4, "log10_of_the_rate_per_second": {"r²SCAN": -14.4, "HSE06": -16.5, "DD-PBE0": -16.5, "HISS": -16.9, "HSE06, relaxed": -16.5}, "range_in_decades": 2.4}, "250 °C": {"prefactor_THz": 9.6, "log10_of_the_rate_per_second": {"r²SCAN": -6.5, "HSE06": -8.0, "DD-PBE0": -8.0, "HISS": -8.3, "HSE06, relaxed": -8.0}, "range_in_decades": 1.7}, "400 °C": {"prefactor_THz": 10.0, "log10_of_the_rate_per_second": {"r²SCAN": -2.1, "HSE06": -3.3, "DD-PBE0": -3.3, "HISS": -3.5, "HSE06, relaxed": -3.3}, "range_in_decades": 1.4}}}], "barriers_of_the_other_hops_that_were_found,_in_r²SCAN_at_the_lower_cutoff_eV": [2.7, 2.82, 3.27, 3.27, 3.29], "notes": ["While its hops were searched, it settled 0.20 eV under the first search's lowest form, in r²SCAN, and they start from there."]}], "note_on_the_runs": "A run of rough relaxations has up to four, with the time of all and the steps of the longest.", "run_times": ["rough r²SCAN relaxations of a search, in our DFT code, 18 runs (151 atoms): 167 to 1,415 s each on 4 vCPUs (AMD EPYC, AMD EPYC 9755, Intel Xeon).", "rough r²SCAN bands, with their saddles and descents, in our DFT code, 68 runs (151 atoms): 153 to 4,935 s each on 4 vCPUs (AMD EPYC, AMD EPYC 9755, Intel Xeon).", "r²SCAN saddle search and single point, in our DFT code, 2 runs (151 atoms): 168 to 215 s each on 8 vCPUs (AMD EPYC, AMD EPYC 9755).", "single points in HSE06, DD-PBE0, HISS, with the search for lower states, in our DFT code, 4 runs (151 atoms): 35 to 37 s each on one H100.", "HSE06 saddle search and single point, in our DFT code, 2 runs (151 atoms): 21 to 23 s each on one H100.", "r²SCAN relaxation and single point, in our DFT code, 2 runs (151 atoms): 132 to 165 s each on 8 vCPUs (AMD EPYC, Intel Xeon).", "HSE06 relaxation and single point, in our DFT code, 2 runs (151 atoms): 19 s each on one H100.", "the whole cell's rough r²SCAN force constants, by finite differences, in our DFT code, 5 runs (151 atoms): 138 to 158 s each on one H100.", "single points in r²SCAN, HSE06, DD-PBE0, HISS, with the search for lower states, in our DFT code, 3 runs (151 atoms): 37 to 61 s each on one H100."]}